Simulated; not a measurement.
{"reaction": "MoO2Br2 + SiCl4 → MoO2BrCl + SiBrCl3", "what": "Exchange of ligands in the gas: Br on Mo changes places with Cl on the Si of SiCl4.", "about": "One reaction of two uncharged molecules in the gas. The first is a precursor for atomic layer or chemical vapour deposition, a fragment of one or the product of its earlier exchanges, and the other a co-reactant, etchant, by-product or radical that it may meet. Such reactions run where doses overlap, and are only analogues of those on a surface. The reaction was listed by rule, so the same pair may react faster in another way, and its molecules may never have been made. Each is taken as a monomer, though some, such as BH3 and many of Al's, dimerise. Formulas show which atoms are joined, and no multiple bonds.", "method": {"program": "PySCF 2.15.1, in Gaussian basis sets with density fitting. Elements beyond Kr have scalar-relativistic core potentials, and lighter ones no relativity.", "search": "The learned potential OrbMol-v2 searched each molecule's shapes, conformers and spins. It sought the path from random guesses with the bonds half made, and by drawing the free molecules together, and followed each saddle down on both sides. Isomers of one complex are taken to interconvert freely.", "structures": "The lowest few forms of each molecule and the lowest path's saddles were relaxed in ωB97X-D3(BJ), in def2-TZVP with def2-SVP on C and H. So were that path's intermediates, and the reactants' complex and the deepest one where the potential binds them by over 34 kJ/mol, in one whole spin. That functional also gave the harmonic vibrations (by finite differences), the dipoles, the Mayer bond orders and the Hirshfeld charges, whose free atoms are spherical, spin-restricted Hartree–Fock ones.", "energies": "Single points on those structures in def2-TZVPD, with no counterpoise correction. ωB97M-V is the main method, and each molecule has the spin that is lowest in it. Open shells are unrestricted, and so is a singlet saddle, pair's complex or molecule with a partly filled d shell, where ωB97X-D3(BJ) finds that lower. Those states were tested for stability only in that functional, from which the others start. The d⁰ molecules of Cr, Ru and Os were tested too, unless a doubt says otherwise, but are taken as open shells only where all four functionals prefer that by 8 kJ/mol or more, since exact exchange favours it. Other singlet molecules are restricted and untested. r²SCAN has no exact exchange, and usually puts barriers too low. Spin–orbit coupling is left out, but for the levels of free O, OH and halogen atoms, which are from separate first-order PBE0 runs in our DFT code.", "CCSD(T)": "On restricted Hartree–Fock orbitals with a frozen core, in def2-TZVPP, plus MP2's change on going to def2-QZVPP. It isn't extrapolated to a complete basis. Transition metals' outer s and p shells, and the d shells of Ga to Br and In to I, are correlated in these valence bases with no counterpoise correction, which overbinds their saddles and complexes (by up to 26 kJ/mol, or 39%, in a few tests in MP2).", "thermal_terms": "Ideal gases at 1 bar, of rigid rotors with unscaled harmonic vibrations, each in one conformer. The entropy of modes under about 100 cm⁻¹ is damped by Grimme's formula. All the methods share these terms.", "rates": "Transition-state theory from the free reactants over each saddle, with Eckart's tunnelling. That is in series with their meeting, as hard spheres 5 Å across, and with the products' parting, by detailed balance with such a meeting (or for a single product, with its falling apart at kT/h). They're forward rates, in the limit of high pressure, with any complex in a steady state. An error of 10 kJ/mol changes one eightfold at 300 °C. The shared entropies' error can be tenfold too, and isn't in the spread."}, "known_errors": ["Against measurements on small molecules, ωB97M-V missed three of our five marks. Its reaction enthalpies are off by 7 kJ/mol on average (8%) in 27 cases with no transition metal, which passed, and by 20 (24%) in 14 with one, which missed. Its 16 rates of abstraction are off threefold on average, which passed. Its 12 other rates are off twentyfold, and their changes between like cases by 106%, which missed. The worst are its only two of transition metals: Ti(NMe2)4 with NH3 is ten million times too slow, for no known reason, and Fe(CO)4 with H2, which changes spin, 20,000 times too fast. Its 20 activation energies are off by 7 kJ/mol (42%), which missed. In that order CCSD(T), which lacks that Ti case, is off by 6%, 16%, elevenfold, eightfold and 21%. Four more cases have no calculated rate. Nearly all the rates are of silanes and germanes, and none is of Mo, W, Ru, Rh or Ir, nor of an exchange between centres, a silylation, an addition to an oxo or a transfer of O.", "In 47 random cases with a rate, most of them small, a separate search from other random starts gave one over ten times higher in 1 (2%), by 300,000 times, and over ten times lower in 2.", "DFT refines only the potential's lowest saddle for a stage, unless that fails. "], "molecules": {"MoO2Br2": {"spin": "singlet", "reacting_bonds": ["Mo–Br 2.38 Å, order 1.03"], "charges_e": ["Mo +0.83"], "dipole_D": 1.25, "symmetry_number": 2}, "SiCl4": {"spin": "singlet", "reacting_bonds": ["Si–Cl 2.02 Å, order 1.25"], "charges_e": ["Si +0.34"], "dipole_D": 0.01, "symmetry_number": 12}, "MoO2BrCl": {"spin": "singlet", "reacting_bonds": ["Mo–Cl 2.24 Å, order 1.00"], "charges_e": ["Mo +0.86"], "dipole_D": 1.15, "symmetry_number": 1}, "SiBrCl3": {"spin": "singlet", "reacting_bonds": ["Si–Br 2.18 Å, order 1.25"], "charges_e": ["Si +0.32"], "dipole_D": 0.09, "symmetry_number": 3}}, "reaction_enthalpy_at_298_K_kJ_mol": {"ωB97M-V": 11.4, "PW6B95-D3(BJ)": 12.2, "PBE0-D3(BJ)": 11.1, "r²SCAN-D4": 11.6, "CCSD(T)": 13.8, "range": "2.7 kJ/mol, 22% of their mean size", "signs": "agree"}, "of_which_zero_point_kJ_mol": -0.3, "reaction_entropy_at_298_K_J_mol_K": 18.5, "ωB97M-V_reaction_free_energy_at_1_bar_kJ_mol": {"100 °C": 4.5, "200 °C": 2.6, "300 °C": 0.7, "400 °C": -1.2}, "paths": [{"whole_spin": "singlet", "tries": 192, "path": "The lowest found. A lower one may exist.", "stages": [{"saddle_between": "the reactants' complex and the products' complex, by descents in DFT", "imaginary_mode_cm-1": "62i", "enthalpy_over_the_free_reactants_at_298_K_kJ_mol": {"ωB97M-V": 127.1, "PW6B95-D3(BJ)": 119.9, "PBE0-D3(BJ)": 118.9, "r²SCAN-D4": 129.2, "CCSD(T)": 126.6, "range": "10.3 kJ/mol, 8% of their mean size", "signs": "agree"}, "of_which_zero_point_kJ_mol": 1.5, "entropy_at_298_K_J_mol_K": -174.3, "parting": ["Mo–Br 2.58 Å, order 0.65", "Si–Cl 2.30 Å, order 0.70"], "forming": ["Mo–Cl 2.51 Å, order 0.57", "Si–Br 2.46 Å, order 0.69"], "charge_on_the_first_reactants_atoms_e": 0.07, "structure_Å": "Mo 0.00 0.00 0.00; Br -1.73 1.17 1.22; Br 0.76 -1.86 -1.62; O 0.79 -0.79 1.23; O 1.01 1.19 -0.55; Cl -0.13 0.38 -4.07; Si -0.88 -1.37 -3.39; Cl 0.03 -2.89 -4.44; Cl -2.77 -1.68 -4.13; Cl -1.93 -0.51 -1.52"}]}], "rates": {"°C": [100, 200, 300, 400], "log10_rate_constant_cm3_per_molecule_and_s": {"ωB97M-V": [-33.4, -29.5, -27.0, -25.2], "PW6B95-D3(BJ)": [-32.4, -28.7, -26.3, -24.6], "PBE0-D3(BJ)": [-32.3, -28.6, -26.2, -24.5], "r²SCAN-D4": [-33.7, -29.8, -27.2, -25.3], "CCSD(T)": [-33.3, -29.5, -26.9, -25.1], "range": [1.4, 1.2, 1.0, 0.8]}, "ωB97M-V_log10_chance_per_collision": [-23.7, -19.9, -17.4, -15.6], "ωB97M-V_limited_at_300_°C_by": "a saddle", "ωB97M-V_tunnelling_factor_at_the_highest_saddle": [1.0, 1.0, 1.0, 1.0]}, "run_times": ["search over shapes, conformers and spins, with the learned potential OrbMol-v2, 4 runs (5 atoms): 10 to 17 s each on 4 vCPUs (AMD EPYC, Intel Xeon).", "ωB97X-D3(BJ) relaxations and vibrations, and single points in four functionals, in PySCF, 4 runs (5 atoms): 105 to 280 s each on 8 vCPUs (AMD EPYC).", "search for a reaction's path, with the learned potential OrbMol-v2, 2 runs (10 atoms): 196 to 521 s each on 16 vCPUs (AMD EPYC).", "ωB97X-D3(BJ) saddle search and vibrations, and single points in four functionals, in PySCF (10 atoms): 6,534 s on 16 vCPUs (AMD EPYC).", "CCSD(T) in a triple-zeta basis, and MP2 in that and a quadruple-zeta one, in PySCF (10 atoms): 12,819 s on 32 vCPUs (AMD EPYC).", "CCSD(T) in a triple-zeta basis, and MP2 in that and a quadruple-zeta one, in PySCF, 4 runs (5 atoms): 164 to 796 s each on 8 vCPUs (AMD EPYC)."]}